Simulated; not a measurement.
{"material": "Pnma ZrPtGe(001) on F-43m SiC(110)", "family": "metals on semiconductors and insulators", "design": {"substrate": "SiC", "film": "ZrPtGe", "fit": 1}, "method": "One abrupt interface between two stoichiometric slabs in vacuum, at 0 K, with the film strained to the substrate. Indices are on the axes of each space group's standard setting. Each crystal was relaxed beforehand in r²SCAN+rVV10 in VASP. The learned potential PET-MAD ranked its faces and endings, and with D3 chose the arrangement, and but for magnetic metals and some other magnets set the film's thinning and inner displacements and each slab's far face, which DFT holds as they are. r²SCAN+rVV10 in our DFT code (PAW, 480 eV, dipole correction) relaxed up to 6 Å on each side of the interface, and the same atoms of each slab alone, for up to three pairs of endings. The values are those of the pair with the highest work of separation less the cost of its two cuts, which is the potential's less what the bare slabs gain in DFT. Band edges are those of the unstrained bulk crystals in HSE06, plus any spin–orbit shift from r²SCAN in VASP, lined up by the atoms' potentials in each slab's middle, and followed to the interface along any field there.", "check_against_measurements": {"summary": "The barriers were compared with published measurements on 249 pairs, whatever face was measured and with a pair's two barriers related by its measured gap, and were 0.45 eV off for electrons and 0.53 for holes (root mean square), with the largest misses on wide gaps. Their differences between two substrates under one metal beat predicting none, though for electrons only narrowly without the gaps of over 5 eV, but those between two metals on one substrate didn't: they were 0.44 eV off against 0.38, though 70% of those measured at 0.2 eV or more had the right sign. The works were compared with those of 62 pairs, mostly from liquid drops on ceramics or glass and then raised by 28% (the median by which the solid metals' calculated surface energies exceed their liquids' measured surface tensions), and were 0.76 J/m² too high on average, most of all on nitrides, SiC and diamond, and their differences were worse than predicting none (1.04 against 0.54 J/m²). The dipole is unchecked. Where two metals' barriers were calculated to differ by 0.65 eV or more, the measured difference was typically a third of that, so a ranking of metals is the calculation's, and may not hold in real contacts. The 25 electron barriers that were calculated at 0.6 eV or less, with 1.5 eV or more for holes, were 0.5 eV too low on average. About a fifth of the library was added after this comparison: most of its magnets, ordered alloys and semimetals, every crystal of over 24 atoms, and those with Pr, Nd or a noble gas. Eleven electron barriers with those metals, seven of them Cr's, were then 0.77 eV off, or 0.43 without Cr on BN, which was 2.2 eV too low. Three more were stopped unfinished.", "properties": {"electron barrier": {"bar": "missed, with an error in a change of substrate of 0.63 eV, against a bar of 0.40 and 1.31 for predicting no change", "least_change_taken_as_resolved": "0.65 eV"}, "hole barrier": {"bar": "missed, with an error in a change of substrate of 0.80 eV, against a bar of 0.40 and 1.71 for predicting no change", "least_change_taken_as_resolved": "0.8 eV"}}, "failed": {"a barrier's change between two metals on one substrate": "an error of 0.44 eV, against a bar of 0.40 and 0.38 for predicting no change", "work of separation": "an error in a change of 1.04 J/m², against a bar of 0.45 and 0.54 for predicting no change"}}, "known_limit": "Against measurements of liquid metals on crystals with a gap, this method's works of separation did worse than predicting no change. They are those of ideal, clean faces, and can be many times the measured ones, above all on diamond, SiC and nitrides. Our DFT code often warns that a k-mesh, which is shifted off Γ, lacks the crystal's symmetry. For 107 bulk crystals with that warning, the HSE06 gaps were within 0.1 eV of VASP's. Its effect on the slabs is untested.", "warnings": ["Nothing tests how far the two crystals would react in time, or whether this interface could be grown. Other faces, endings or oxygen contents can give very different values."], "caution": "Some of these results are doubtful; see the notes after them.", "substrate": {"formula": "SiC", "space_group": "F-43m", "lattice_lengths_A": [4.35, 4.35, 4.35], "face": "(110)", "cells_in_the_ending": 1, "outer_planes_before_relaxing": "SiC, SiC at 1.5 Å", "on_the_relaxed_bare_face": "each element's outermost atom lies at a depth of 0.0 Å for C and 0.2 Å for Si", "hse06_gap_eV": 2.22, "r2scan_rvv10_gap_without_spin_orbit_coupling_eV": 1.68, "spin_orbit_coupling_included": false, "bare_ionisation_energy_eV": 6.72, "bare_electron_affinity_eV": 4.49}, "film": {"formula": "ZrPtGe", "space_group": "Pnma", "lattice_lengths_A": [6.677, 3.977, 7.685], "face": "(001)", "cells_in_the_ending": 1, "outer_planes_before_relaxing": "Pt, Ge at 0.4 Å, Zr at 0.9 Å, Zr at 1.9 Å", "on_the_relaxed_bare_face": "each element's outermost atom lies at a depth of 0.0 Å for Pt, 0.0 Å for Ge and 0.7 Å for Zr", "note": "The lattice lengths are the unstrained crystal's, and the bare levels the strained film's.", "bare_work_function_eV": 4.52}, "fit": "4 cells of ZrPtGe(001) on 8 of SiC(110), with [120] along [3-3-2], in 107.1 Å² and 264 atoms; the film is strained by +2.6% and −1.8% in the plane and −0.1% along its normal", "values": {"electron_barrier_eV": 0.63, "hole_barrier_eV": 1.6, "work_of_separation_J_per_m2": 2.79, "shortest_distance_across_A": 2.05, "interface_dipole_eV": -0.6}, "standard_errors": {}, "definitions": {"electron_barrier_eV": "The substrate's conduction edge less the Fermi level.", "hole_barrier_eV": "The Fermi level less the substrate's valence edge.", "work_of_separation_J_per_m2": "The energy to part the interface into two relaxed slabs, with the film still strained.", "shortest_distance_across_A": "The shortest distance between an atom of the substrate and one of the film.", "interface_dipole_eV": "How far joining raises the film's levels against the substrate's, from where a common vacuum level puts them."}, "search": ["the learned potential PET-MAD, with D3's dispersion, relaxed 48 placings of 3 pairs of endings, and has a work of separation of 2.83 J/m² for this one", "SiC ends, before relaxing and in one cell of its face, in SiC, SiC at 1.5 Å", "ZrPtGe ends, before relaxing and in one cell of its face, in Pt, Ge at 0.4 Å, Zr at 0.9 Å, Zr at 1.9 Å"], "other_endings": ["in the same DFT with ZrPtGe ending in Pt, Pt at 1.0 Å, Ge at 1.4 Å, Zr at 1.9 Å, which ranks 0.24 J/m² behind: electron barrier 0.85 eV, hole barrier 1.37 eV, dipole −0.64 eV and work of separation 2.55 J/m², with a bare work function of 4.71 eV for ZrPtGe and Pt–C nearest across (its joined cell's furthest atom, of Zr, moved 1.09 Å; less sure, for states deep in a bare slab's gap and a rearranged bare slab)", "in the same DFT with ZrPtGe ending in Ge, Zr at 0.5 Å, Zr at 1.5 Å, Ge at 2.0 Å, which ranks 0.65 J/m² behind: electron barrier 0.56 eV, hole barrier 1.66 eV, dipole −1.05 eV and work of separation 2.17 J/m², with a bare work function of 4.00 eV for ZrPtGe and Ge–C nearest across (its joined cell's furthest atom, of Ge, moved 0.62 Å; less sure, for states deep in a bare slab's gap)"], "bonding": "shortest distance across 2.05 Å (Ge–C, the film's atom first); contacts within 1.17 times their covalent radii and 0.7 Å of both atoms' shortest: Ge–C 0.9 per nm² at 2.05 Å, Pt–C 3.7 per nm² at 2.15–2.33 Å, Zr–C 1.9 per nm² at 2.30–2.31 Å, Pt–Si 5.6 per nm² at 2.37–2.74 Å, Ge–Si 3.7 per nm² at 2.40–2.67 Å, Zr–Si 4.7 per nm² at 2.78–3.14 Å", "structure": {"cell_A": [[-9.228, -4.35, 0.0], [6.152, -8.701, 0.0], [0.0, 0.0, 43.2]], "symbols": "Si C Si C Si C Si C Si C Si C Si C Si C Si C Si C Si C Si C Si C Si C Si C Si C Si C Si C Si C Si C Si C Si C Si C Si C Si C Si C Si C Si C Si C Si C Si C Si C Si C Si C Si C Si C Si C Si C Si C Si C Si C Si C Si C Si C Si C Si C Si C Si C Si C Si C Si C Si C Si C Si C Si C Si C Si C Si C Si C Si C Si C Si C Si C Si C Si C Si C Si C Si C Si C Si C Si C Si C Si C Si C Si C Si C Si C Si C Si C Si C Si C Si C Si C Si C Si C Si C Si C Si C Si C Si C Si C Si C Si C Si C Si C Si C Pt Ge Zr Zr Ge Pt Pt Ge Zr Zr Ge Pt Pt Ge Zr Zr Ge Pt Pt Ge Zr Zr Ge Pt Pt Ge Zr Zr Ge Pt Pt Ge Zr Zr Ge Pt Pt Ge Zr Zr Ge Pt Pt Ge Zr Zr Ge Pt Pt Ge Zr Zr Ge Pt Pt Ge Zr Zr Ge Pt Pt Ge Zr Zr Ge Pt Pt Ge Zr Zr Ge Pt", "substrate_atoms": 192, "positions_from_the_learned_potential_A": [[-4.62, -2.4, 7.47], [-6.15, -3.22, 7.24], [-6.15, -4.35, 8.7], [1.54, -9.76, 8.74], [-4.62, -2.18, 10.31], [-6.15, -3.27, 10.29], [-6.15, -4.35, 11.83], [1.54, -9.78, 11.83], [-4.61, -2.18, 13.37], [-6.15, -3.26, 13.37], [-6.15, -4.35, 14.9], [1.54, -9.79, 14.9], [-4.61, -2.18, 16.44], [-6.15, -3.26, 16.44], [-6.15, -4.35, 17.98], [1.54, -9.79, 17.98], [1.54, -10.88, 19.52], [-6.15, -3.26, 19.51], [-6.13, -4.35, 21.04], [1.54, -9.78, 21.07], [1.55, -10.8, 22.66], [-6.11, -3.23, 22.58], [-6.11, -4.42, 23.98], [1.57, -9.6, 24.21], [-1.54, -6.75, 7.47], [-3.08, -7.57, 7.24], [-3.08, -8.7, 8.7], [-1.54, -5.41, 8.74], [-1.54, -6.53, 10.31], [-3.08, -7.62, 10.29], [-3.08, -8.7, 11.83], [-1.54, -5.43, 11.83], [-1.54, -6.53, 13.37], [-3.08, -7.61, 13.37], [-3.08, -8.7, 14.9], [-1.54, -5.44, 14.9], [-1.54, -6.53, 16.44], [-3.08, -7.61, 16.44], [-3.08, -8.7, 17.98], [-1.54, -5.44, 17.98], [-1.54, -6.52, 19.53], [-3.07, -7.61, 19.52], [-3.08, -8.72, 21.03], [-1.55, -5.43, 21.08], [-1.56, -6.57, 22.61], [-3.09, -7.66, 22.6], [-3.15, -8.83, 24.11], [-1.56, -5.43, 24.05], [-1.54, -2.4, 7.47], [-3.08, -3.22, 7.24], [-3.08, -4.35, 8.7], [-1.54, -1.06, 8.74], [-1.54, -2.18, 10.31], [-3.08, -3.27, 10.29], [-3.08, -4.35, 11.83], [-1.54, -1.08, 11.83], [-1.54, -2.18, 13.37], [-3.08, -3.26, 13.37], [-3.08, -4.35, 14.9], [-1.54, -1.09, 14.9], [-1.54, -2.18, 16.44], [-3.08, -3.26, 16.44], [-3.08, -4.35, 17.98], [-1.54, -1.09, 17.98], [-1.54, -2.17, 19.53], [-3.08, -3.26, 19.53], [-3.07, -4.32, 21.08], [-1.53, -1.09, 21.07], [-1.52, -2.07, 22.71], [-3.06, -3.17, 22.65], [-3.07, -4.41, 24.01], [-1.53, -0.86, 24.18], [1.53, -6.75, 7.47], [-0.0, -7.57, 7.24], [-0.0, -8.7, 8.7], [1.54, -5.41, 8.74], [1.54, -6.53, 10.31], [-0.0, -7.62, 10.29], [-0.0, -8.7, 11.83], [1.54, -5.43, 11.83], [1.54, -6.53, 13.37], [0.0, -7.61, 13.37], [0.0, -8.7, 14.9], [1.54, -5.44, 14.9], [1.54, -6.53, 16.44], [0.0, -7.61, 16.44], [0.0, -8.7, 17.98], [1.54, -5.44, 17.98], [1.53, -6.52, 19.51], [-0.0, -7.61, 19.52], [-0.01, -8.71, 21.04], [1.51, -5.43, 21.04], [1.52, -6.56, 22.56], [-0.04, -7.65, 22.61], [-0.12, -8.81, 24.1], [1.61, -5.48, 24.06], [1.53, -2.4, 7.47], [-0.0, -3.22, 7.24], [-0.0, -4.35, 8.7], [-7.69, -5.41, 8.74], [1.54, -2.18, 10.31], [-0.0, -3.27, 10.29], [-0.0, -4.35, 11.83], [-7.69, -5.43, 11.83], [-7.69, -6.53, 13.37], [0.0, -3.26, 13.37], [0.0, -4.35, 14.9], [-7.69, -5.44, 14.9], [1.54, -2.18, 16.44], [0.0, -3.26, 16.44], [0.0, -4.35, 17.98], [-7.69, -5.44, 17.98], [-7.68, -6.53, 19.52], [-0.0, -3.26, 19.53], [-0.02, -4.33, 21.08], [-7.67, -5.44, 21.05], [-7.67, -6.51, 22.61], [0.0, -3.21, 22.66], [0.06, -4.47, 24.05], [-7.61, -5.45, 24.12], [-1.54, -11.1, 7.47], [-3.08, -11.92, 7.24], [-3.08, -13.05, 8.7], [-1.54, -9.76, 8.74], [-1.54, -10.88, 10.31], [-3.08, -11.97, 10.29], [-3.08, -13.05, 11.83], [-1.54, -9.78, 11.83], [-1.54, -10.88, 13.37], [-3.08, -11.96, 13.37], [-9.23, -4.35, 14.9], [-1.54, -9.79, 14.9], [-1.54, -10.88, 16.44], [-3.08, -11.96, 16.44], [0.0, -0.0, 17.98], [-1.54, -9.79, 17.98], [-1.54, -10.89, 19.5], [-3.08, -11.97, 19.5], [0.01, -0.02, 21.02], [-1.54, -9.8, 21.03], [-1.55, -10.93, 22.53], [-3.07, -11.98, 22.51], [-9.11, -4.31, 24.07], [-1.63, -9.93, 24.06], [4.61, -6.75, 7.47], [3.07, -7.57, 7.24], [3.08, -8.7, 8.7], [-4.62, -9.76, 8.74], [4.61, -6.53, 10.31], [3.07, -7.62, 10.29], [3.08, -8.7, 11.83], [-4.62, -9.78, 11.83], [-4.61, -10.88, 13.37], [3.08, -7.61, 13.37], [3.08, -8.7, 14.9], [-4.61, -9.79, 14.9], [-4.61, -10.88, 16.44], [3.08, -7.61, 16.44], [3.08, -8.7, 17.98], [-4.61, -9.79, 17.98], [4.61, -6.53, 19.5], [3.07, -7.61, 19.5], [3.08, -8.71, 21.02], [-4.61, -9.79, 21.01], [4.62, -6.56, 22.52], [3.06, -7.58, 22.48], [3.09, -8.47, 24.1], [-4.68, -9.87, 24.04], [-4.62, -6.75, 7.47], [-6.15, -7.57, 7.24], [-6.15, -8.7, 8.7], [-4.62, -5.41, 8.74], [-4.62, -6.53, 10.31], [-6.15, -7.62, 10.29], [-6.15, -8.7, 11.83], [-4.62, -5.43, 11.83], [-4.61, -6.53, 13.37], [-6.15, -7.61, 13.37], [-6.15, -8.7, 14.9], [-4.61, -5.44, 14.9], [-4.61, -6.53, 16.44], [-6.15, -7.61, 16.44], [-6.15, -8.7, 17.98], [-4.61, -5.44, 17.98], [-4.6, -6.52, 19.52], [-6.15, -7.61, 19.51], [3.07, -4.36, 21.02], [-4.59, -5.43, 21.07], [-4.6, -6.56, 22.6], [-6.15, -7.59, 22.54], [3.09, -4.43, 23.94], [-4.53, -5.53, 24.13], [-1.6, -8.29, 35.94], [-2.47, -12.33, 35.96], [-3.93, -10.04, 35.29], [4.51, -8.81, 34.41], [-1.68, -9.2, 33.7], [-2.28, -11.71, 33.37], [-3.77, -9.26, 32.37], [4.86, -7.42, 31.96], [-1.36, -7.63, 31.47], [-2.13, -10.92, 30.39], [-3.62, -8.51, 29.95], [4.7, -8.16, 29.53], [-1.51, -8.47, 28.63], [-2.49, -12.46, 28.03], [-3.97, -9.98, 27.58], [4.6, -9.15, 26.41], [-1.64, -9.0, 26.21], [-2.22, -11.4, 25.73], [2.24, -9.38, 35.94], [-4.78, -4.71, 35.96], [-0.08, -11.13, 35.29], [-7.03, -5.54, 34.41], [2.16, -10.28, 33.7], [-4.59, -4.1, 33.37], [0.08, -10.35, 32.37], [-6.68, -4.16, 31.96], [2.49, -8.71, 31.47], [-4.43, -3.28, 30.42], [0.28, -9.62, 29.96], [-6.9, -4.85, 29.55], [2.33, -9.52, 28.43], [-4.83, -4.88, 28.17], [-0.11, -11.11, 27.66], [-7.19, -5.73, 26.37], [2.07, -10.47, 26.01], [-4.7, -4.13, 25.83], [-5.45, -7.21, 35.94], [2.91, -6.89, 35.96], [1.46, -4.61, 35.29], [0.66, -7.72, 34.41], [-5.53, -8.11, 33.7], [3.1, -6.27, 33.37], [1.62, -3.82, 32.37], [1.02, -6.34, 31.96], [-5.2, -6.54, 31.47], [3.26, -5.47, 30.41], [1.79, -3.06, 29.97], [0.9, -7.12, 29.56], [-5.37, -7.33, 28.55], [2.97, -7.04, 28.09], [1.41, -4.64, 27.72], [0.79, -7.83, 26.54], [-5.67, -8.18, 26.22], [3.11, -6.51, 25.65], [-0.06, -1.77, 35.94], [-0.93, -5.8, 35.96], [-2.39, -3.52, 35.29], [-3.18, -6.63, 34.41], [-0.14, -2.67, 33.7], [-0.75, -5.19, 33.37], [-2.23, -2.73, 32.37], [-2.83, -5.25, 31.96], [0.18, -1.1, 31.47], [-0.58, -4.34, 30.47], [-2.08, -1.95, 29.95], [-3.05, -5.96, 29.58], [0.03, -1.93, 28.55], [-0.95, -6.01, 28.34], [-2.44, -3.5, 27.65], [-3.37, -6.71, 26.2], [-0.2, -2.88, 26.16], [-0.91, -5.37, 26.06]], "relaxed_positions_A": [[-4.62, -2.4, 7.47], [-6.15, -3.22, 7.24], [-6.15, -4.35, 8.7], [1.54, -9.76, 8.74], [-4.62, -2.18, 10.31], [-6.15, -3.27, 10.29], [-6.15, -4.35, 11.83], [1.54, -9.78, 11.83], [-4.61, -2.18, 13.37], [-6.15, -3.26, 13.37], [-6.15, -4.35, 14.9], [1.54, -9.79, 14.9], [-4.61, -2.18, 16.44], [-6.15, -3.26, 16.44], [-6.15, -4.35, 17.98], [1.54, -9.79, 17.98], [1.54, -10.87, 19.53], [-6.15, -3.26, 19.52], [-6.13, -4.35, 21.05], [1.53, -9.77, 21.08], [1.56, -10.8, 22.66], [-6.11, -3.22, 22.59], [-6.09, -4.42, 24.0], [1.61, -9.6, 24.26], [-1.54, -6.75, 7.47], [-3.08, -7.57, 7.24], [-3.08, -8.7, 8.7], [-1.54, -5.41, 8.74], [-1.54, -6.53, 10.31], [-3.08, -7.62, 10.29], [-3.08, -8.7, 11.83], [-1.54, -5.43, 11.83], [-1.54, -6.53, 13.37], [-3.08, -7.61, 13.37], [-3.08, -8.7, 14.9], [-1.54, -5.44, 14.9], [-1.54, -6.53, 16.44], [-3.08, -7.61, 16.44], [-3.08, -8.7, 17.98], [-1.54, -5.44, 17.98], [-1.54, -6.52, 19.53], [-3.07, -7.61, 19.53], [-3.07, -8.72, 21.05], [-1.55, -5.44, 21.09], [-1.57, -6.56, 22.63], [-3.08, -7.68, 22.63], [-3.15, -8.86, 24.16], [-1.53, -5.39, 24.05], [-1.54, -2.4, 7.47], [-3.08, -3.22, 7.24], [-3.08, -4.35, 8.7], [-1.54, -1.06, 8.74], [-1.54, -2.18, 10.31], [-3.08, -3.27, 10.29], [-3.08, -4.35, 11.83], [-1.54, -1.08, 11.83], [-1.54, -2.18, 13.37], [-3.08, -3.26, 13.37], [-3.08, -4.35, 14.9], [-1.54, -1.09, 14.9], [-1.54, -2.18, 16.44], [-3.08, -3.26, 16.44], [-3.08, -4.35, 17.98], [-1.54, -1.09, 17.98], [-1.55, -2.17, 19.53], [-3.08, -3.26, 19.53], [-3.08, -4.33, 21.09], [-1.55, -1.08, 21.06], [-1.53, -2.06, 22.69], [-3.06, -3.17, 22.65], [-3.06, -4.41, 24.03], [-1.52, -0.89, 24.17], [1.53, -6.75, 7.47], [-0.0, -7.57, 7.24], [-0.0, -8.7, 8.7], [1.54, -5.41, 8.74], [1.54, -6.53, 10.31], [-0.0, -7.62, 10.29], [-0.0, -8.7, 11.83], [1.54, -5.43, 11.83], [1.54, -6.53, 13.37], [0.0, -7.61, 13.37], [0.0, -8.7, 14.9], [1.54, -5.44, 14.9], [1.54, -6.53, 16.44], [0.0, -7.61, 16.44], [0.0, -8.7, 17.98], [1.54, -5.44, 17.98], [1.53, -6.52, 19.52], [-0.0, -7.61, 19.53], [-0.01, -8.71, 21.06], [1.5, -5.43, 21.06], [1.5, -6.54, 22.61], [-0.04, -7.66, 22.63], [-0.12, -8.83, 24.12], [1.5, -5.43, 24.09], [1.53, -2.4, 7.47], [-0.0, -3.22, 7.24], [-0.0, -4.35, 8.7], [-7.69, -5.41, 8.74], [1.54, -2.18, 10.31], [-0.0, -3.27, 10.29], [-0.0, -4.35, 11.83], [-7.69, -5.43, 11.83], [-7.69, -6.53, 13.37], [0.0, -3.26, 13.37], [0.0, -4.35, 14.9], [-7.69, -5.44, 14.9], [1.54, -2.18, 16.44], [0.0, -3.26, 16.44], [0.0, -4.35, 17.98], [-7.69, -5.44, 17.98], [-7.69, -6.52, 19.52], [-0.01, -3.25, 19.52], [-0.02, -4.33, 21.07], [-7.67, -5.43, 21.05], [-7.66, -6.5, 22.61], [-0.0, -3.17, 22.6], [0.01, -4.37, 24.0], [-7.6, -5.45, 24.12], [-1.54, -11.1, 7.47], [-3.08, -11.92, 7.24], [-3.08, -13.05, 8.7], [-1.54, -9.76, 8.74], [-1.54, -10.88, 10.31], [-3.08, -11.97, 10.29], [-3.08, -13.05, 11.83], [-1.54, -9.78, 11.83], [-1.54, -10.88, 13.37], [-3.08, -11.96, 13.37], [-9.23, -4.35, 14.9], [-1.54, -9.79, 14.9], [-1.54, -10.88, 16.44], [-3.08, -11.96, 16.44], [0.0, 0.0, 17.98], [-1.54, -9.79, 17.98], [-1.54, -10.88, 19.5], [-3.08, -11.97, 19.5], [0.0, -0.02, 21.02], [-1.53, -9.8, 21.03], [-1.56, -10.94, 22.53], [-3.07, -11.99, 22.51], [-9.1, -4.33, 24.09], [-1.64, -9.97, 24.07], [4.61, -6.75, 7.47], [3.07, -7.57, 7.24], [3.08, -8.7, 8.7], [-4.62, -9.76, 8.74], [4.61, -6.53, 10.31], [3.07, -7.62, 10.29], [3.08, -8.7, 11.83], [-4.62, -9.78, 11.83], [-4.61, -10.88, 13.37], [3.08, -7.61, 13.37], [3.08, -8.7, 14.9], [-4.61, -9.79, 14.9], [-4.61, -10.88, 16.44], [3.08, -7.61, 16.44], [3.08, -8.7, 17.98], [-4.61, -9.79, 17.98], [4.61, -6.53, 19.5], [3.07, -7.61, 19.5], [3.07, -8.69, 21.04], [-4.61, -9.79, 21.02], [4.62, -6.55, 22.53], [3.05, -7.57, 22.52], [3.14, -8.48, 24.12], [-4.7, -9.88, 24.06], [-4.62, -6.75, 7.47], [-6.15, -7.57, 7.24], [-6.15, -8.7, 8.7], [-4.62, -5.41, 8.74], [-4.62, -6.53, 10.31], [-6.15, -7.62, 10.29], [-6.15, -8.7, 11.83], [-4.62, -5.43, 11.83], [-4.61, -6.53, 13.37], [-6.15, -7.61, 13.37], [-6.15, -8.7, 14.9], [-4.61, -5.44, 14.9], [-4.61, -6.53, 16.44], [-6.15, -7.61, 16.44], [-6.15, -8.7, 17.98], [-4.61, -5.44, 17.98], [-4.61, -6.52, 19.53], [-6.15, -7.61, 19.52], [3.07, -4.37, 21.04], [-4.6, -5.45, 21.09], [-4.6, -6.58, 22.63], [-6.16, -7.61, 22.57], [3.05, -4.44, 24.01], [-4.54, -5.5, 24.09], [-1.55, -8.36, 35.97], [-2.42, -12.4, 35.99], [-3.88, -10.12, 35.31], [4.56, -8.88, 34.44], [-1.63, -9.27, 33.72], [-2.24, -11.78, 33.4], [-3.72, -9.33, 32.39], [4.91, -7.5, 31.98], [-1.31, -7.7, 31.49], [-2.07, -10.99, 30.46], [-3.57, -8.57, 30.0], [4.75, -8.21, 29.56], [-1.49, -8.46, 28.64], [-2.45, -12.49, 28.09], [-3.86, -10.05, 27.66], [4.66, -9.22, 26.45], [-1.51, -9.08, 26.25], [-2.23, -11.45, 25.76], [2.29, -9.45, 35.97], [-4.73, -4.78, 35.99], [-0.03, -11.2, 35.31], [-6.98, -5.62, 34.44], [2.21, -10.36, 33.72], [-4.54, -4.17, 33.4], [0.13, -10.42, 32.39], [-6.63, -4.23, 31.98], [2.54, -8.79, 31.49], [-4.39, -3.35, 30.45], [0.32, -9.67, 29.98], [-6.86, -4.91, 29.57], [2.39, -9.59, 28.43], [-4.81, -4.91, 28.2], [-0.07, -11.16, 27.68], [-7.19, -5.77, 26.37], [2.08, -10.56, 26.01], [-4.62, -4.25, 25.86], [-5.4, -7.28, 35.97], [2.96, -6.96, 35.99], [1.51, -4.68, 35.31], [0.71, -7.79, 34.44], [-5.48, -8.18, 33.72], [3.15, -6.34, 33.4], [1.67, -3.89, 32.39], [1.06, -6.41, 31.98], [-5.15, -6.61, 31.49], [3.32, -5.55, 30.46], [1.83, -3.13, 30.01], [0.95, -7.17, 29.56], [-5.33, -7.39, 28.59], [3.03, -7.08, 28.16], [1.47, -4.66, 27.76], [0.92, -7.88, 26.52], [-5.56, -8.22, 26.26], [3.38, -6.54, 25.74], [-0.01, -1.84, 35.97], [-0.88, -5.87, 35.99], [-2.34, -3.59, 35.31], [-3.13, -6.7, 34.44], [-0.1, -2.74, 33.72], [-0.7, -5.26, 33.4], [-2.18, -2.8, 32.39], [-2.78, -5.32, 31.98], [0.23, -1.17, 31.49], [-0.53, -4.41, 30.49], [-2.03, -2.03, 29.97], [-2.99, -6.02, 29.54], [0.07, -1.96, 28.56], [-0.86, -6.01, 28.31], [-2.4, -3.57, 27.67], [-3.22, -6.72, 26.45], [-0.19, -2.95, 26.17], [-0.59, -5.66, 25.97]], "largest_force_eV_per_A": 0.1}, "notes_on_the_results": {"warnings": ["Alone, the slab of SiC has states deep in its gap, as a face that isn't fully reconstructed does. Its bare levels, the dipole and the work may therefore be far from a real surface's, and so may the line-up where the crystals hardly bond."]}, "run_times": ["structure search with the learned potential PET-MAD and D3 (264 atoms): 743 s on 16 vCPUs (AMD EPYC).", "r²SCAN+rVV10 potentials and edges of a bulk crystal in our DFT code (2 atoms): 6 s on 16 vCPUs (Intel Xeon).", "HSE06 band edges of a bulk crystal in our DFT code (2 atoms): 8 s on 16 vCPUs (Intel Xeon).", "r²SCAN+rVV10 relaxation of a slab in our DFT code, 7 runs (72 to 264 atoms): 85 to 1,770 s each on 16 vCPUs (AMD EPYC, Intel Xeon).", "r²SCAN+rVV10 single point of a slab in our DFT code, 3 runs (264 atoms): 339 to 539 s each on 60 vCPUs (AMD EPYC, Intel Xeon).", "r²SCAN+rVV10 single point of a slab in our DFT code, 4 runs (72 to 192 atoms): 148 to 230 s each on 16 vCPUs (AMD EPYC, Intel Xeon)."]}